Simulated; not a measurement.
{"series": "Clusters of 5 Co atoms", "what_changes": "the substrate", "about": "These values are gathered from the members' own records, and the series may have further members that aren't given here. A pair of members is compared in the methods that have both. The methods disagree on it if two put it in opposite orders, each by more than any stated margin, and it's otherwise too close to tell if one is within that margin. Signs are counted likewise. A percentage is null where the mean size is within the margin. Agreement between methods doesn't show that they're right.", "quantities": [{"quantity": "heaped less flat, for the whole cluster (positive if flat is lower), in eV", "methods_and_checks": ["Slab DFT in our DFT code, on the lowest flat and heaped clusters that a search with learned potentials and DFT found. Each semilocal method relaxed those, and any hybrid's or VASP's values are single points. A positive binding is a gain. One that breaks or much stretches a bond of the slab counts as reacted, and is used only where no other was found, or where most clusters react. A cluster is heaped if an atom sits on top of others, or stands over 1.2 Å above one and clearly further from the slab, so an upright one counts. Any other is called flat, and can be tilted, puckered or even three-dimensional. Either may be a saddle. This method missed our own marks against measurements. In r²SCAN+rVV10, dimers' binding on metals had a median error of 47% (0.09 eV; always guessing the measured median gives 34%), too strong in 6 of 14, with the right sign in 10 of 11 changes over 0.1 eV. Lone atoms' binding, nearly all on metals, had a median error of 26% (0.53 eV; always guessing the measured median gives 15%), too strong in 21 of 26, with the right sign in 48 of 62 changes over 0.1 eV. Whether the flat cluster of six is the lower gave the observed wetting in 50 of 59 pairs, and wrongly said 'wets' in 9 and 'does not wet' in 0, while guessing that metals alone are wetted gets 50. No nitride, silica or passivated face was among these. The search can miss a form's lowest cluster, and the slab, its mesh or a sheet's cell can be too small. A search of twice the effort from another seed, on 25 random pairs whose surface mostly stays intact, ended over 0.1 eV lower for 8 of 129 structures and as much higher for 1 (by at most 1.2 eV, or 11% of that one's binding against free atoms). It found 6 forms that the first hadn't, and missed 3. With a denser mesh (and a metal one layer thicker) or a wider sheet, the binding per atom of 12 clusters of four against free atoms moved by at most 0.09 eV (2%). Heaped less flat moved by at most 0.11 eV (10% of its mean size), but for one case whose new search missed the lowest heap, by 2.0 eV."], "members": [{"member": "Ag(111)", "r²SCAN+rVV10": -0.04, "RPBE": -0.39}, {"member": "Al(111)", "note": "A reacted structure lies 1.7 eV lower in r²SCAN+rVV10. Its own record lists doubts.", "r²SCAN+rVV10": 0.54, "RPBE": 0.57}, {"member": "Co(0001)", "RPBE": 0.81, "r²SCAN+rVV10": 0.84}, {"member": "Cu(100)", "r²SCAN+rVV10": 0.25, "RPBE": -0.32}, {"member": "Cu(111)", "r²SCAN+rVV10": 0.34, "RPBE": -0.15}, {"member": "Ir(111)", "r²SCAN+rVV10": 0.93, "RPBE": 0.64}, {"member": "Mo(110)", "r²SCAN+rVV10": 0.8, "RPBE": 0.61}, {"member": "Pt(111)", "note": "Its own record lists doubts.", "r²SCAN+rVV10": 0.89, "RPBE": 0.54}, {"member": "Rh(111)", "note": "Its own record lists doubts.", "PBEsol": 0.85, "r²SCAN+rVV10": 1.01, "RPBE": 0.64}, {"member": "Ru(0001)", "note": "Its own record lists doubts.", "r²SCAN+rVV10": 1.23, "RPBE": 1.06}, {"member": "Ru(0001), with a quarter layer of O in hcp hollows (2×2)", "note": "A reacted structure lies 1.1 eV lower in r²SCAN+rVV10. Its own record lists doubts.", "r²SCAN+rVV10": 0.29, "RPBE": 0.13}, {"member": "Ta(110)", "r²SCAN+rVV10": 1.03, "RPBE": 1.15}, {"member": "Ti(0001)", "note": "Its own record lists doubts.", "PBEsol": 2.46, "r²SCAN+rVV10": 1.35, "RPBE": 2.1}, {"member": "TiN(111), with a full layer of F in the places of the next N", "note": "A reacted structure lies 2.1 eV lower in r²SCAN+rVV10. Its own record lists doubts.", "r²SCAN+rVV10": -0.48}, {"member": "TiN(111), with a full layer of NH in the places of the next N", "note": "Its flat form's atoms differ in height by 0.9 Å, so that form isn't a level layer. A reacted structure lies 1.4 eV lower in r²SCAN+rVV10. Its own record lists doubts.", "r²SCAN+rVV10": -0.99, "RPBE": -0.96}, {"member": "TiN(111), with a full layer of O in the places of the next N", "note": "Its own record lists doubts.", "r²SCAN+rVV10": -0.38, "RPBE": -0.37}, {"member": "TiN(111), with a full layer of O in the places of the next N, and H on one O in three", "note": "Its flat form's atoms differ in height by 1.1 Å, so that form isn't a level layer. A reacted structure lies 1.5 eV lower in r²SCAN+rVV10. Its own record lists doubts.", "r²SCAN+rVV10": -0.07, "RPBE": -0.66}, {"member": "bare AlN(10-10)", "note": "In PBEsol and rev-vdW-DF2 its lone adatom is another, from a wider search. Its own record lists doubts.", "r²SCAN+rVV10": 0.54, "PBEsol": 0.56, "rev-vdW-DF2": 0.84}, {"member": "bare CoSi₂(111), ending in a Si–Co–Si trilayer", "note": "Its flat form's atoms differ in height by 1.0 Å, so that form isn't a level layer.", "r²SCAN+rVV10": 2.62, "RPBE": 2.21}, {"member": "bare GaN(10-10)", "note": "In PBEsol and rev-vdW-DF2 its lone adatom is another, from a wider search. Its own record lists doubts.", "r²SCAN+rVV10": 0.44, "PBEsol": 0.42, "rev-vdW-DF2": 0.51}, {"member": "bare IrO₂(110)", "note": "Its own record lists doubts.", "r²SCAN+rVV10": 0.19, "RPBE": -0.63}, {"member": "bare MgO(100)", "note": "Its flat form's atoms differ in height by 1.0 Å, so that form isn't a level layer. Its own record lists doubts.", "r²SCAN+rVV10": -1.26, "PBEsol": -1.08}, {"member": "bare NiAl(110)", "r²SCAN+rVV10": 0.33, "RPBE": 0.1}, {"member": "bare RuAl(110)", "note": "Its own record lists doubts.", "PBEsol": 0.74, "r²SCAN+rVV10": 1.03, "RPBE": 0.59}, {"member": "bare RuO₂(110)", "note": "In r²SCAN+rVV10 its lone adatom is another, from a wider search. Its own record lists doubts.", "PBEsol": -0.55, "r²SCAN+rVV10": 0.19, "RPBE": -0.53}, {"member": "bare TaC(100)", "note": "Its own record lists doubts.", "r²SCAN+rVV10": -0.22, "RPBE": -0.44}, {"member": "bare TiC(100)", "note": "Its own record lists doubts.", "r²SCAN+rVV10": -0.12, "RPBE": -0.46}, {"member": "bare TiN(100)", "note": "Its own record lists doubts.", "r²SCAN+rVV10": -0.73, "RPBE": -1.05}, {"member": "bare TiN(111), ending in Ti", "note": "Its own record lists doubts.", "PBEsol": 1.66, "r²SCAN+rVV10": 1.55, "RPBE": 1.52}, {"member": "bare WC(0001), ending in W", "r²SCAN+rVV10": 1.41, "RPBE": 1.33}, {"member": "bare ZrN(100)", "note": "Its flat form's atoms differ in height by 1.1 Å, so that form isn't a level layer.", "r²SCAN+rVV10": -0.91, "RPBE": -0.77}, {"member": "bare cubic TaN(100), distorted", "note": "Its flat form's atoms differ in height by 1.1 Å, so that form isn't a level layer. Its own record lists doubts.", "PBEsol": -0.61, "r²SCAN+rVV10": -0.59, "RPBE": -0.23}, {"member": "bare hexagonal La₂O₃(0001)", "note": "Its own record lists doubts.", "r²SCAN+rVV10": -0.3, "PBEsol": -0.3, "rev-vdW-DF2": -0.5}, {"member": "bare monoclinic HfO₂(-111)", "note": "Its flat form's atoms differ in height by 1.1 Å, so that form isn't a level layer. Its own record lists doubts.", "r²SCAN+rVV10": -0.02, "PBEsol": -0.08, "rev-vdW-DF2": 0.0}, {"member": "bare monoclinic WO₃(001)", "note": "Its flat form's atoms differ in height by 1.4 Å, so that form isn't a level layer. Its own record lists doubts.", "r²SCAN+rVV10": -0.14, "PBEsol": -0.55, "rev-vdW-DF2": -0.73}, {"member": "bare monoclinic ZrO₂(-111)", "note": "Its flat form's atoms differ in height by 1.2 Å, so that form isn't a level layer. Its own record lists doubts.", "r²SCAN+rVV10": -0.02, "PBEsol": -0.22, "rev-vdW-DF2": -0.23}, {"member": "bare rutile TiO₂(110)", "note": "Its own record lists doubts.", "r²SCAN+rVV10": -0.12, "PBEsol": -1.12, "rev-vdW-DF2": -0.84}, {"member": "bare wurtzite ZnO(10-10)", "note": "A reacted structure lies 0.5 eV lower in r²SCAN+rVV10. In PBEsol and rev-vdW-DF2 its lone adatom is another, from a wider search. Its own record lists doubts.", "r²SCAN+rVV10": 0.04, "PBEsol": -0.56, "rev-vdW-DF2": -0.38}, {"member": "bare α-MoO₃(010)", "note": "Its flat form's atoms differ in height by 2.2 Å, so that form isn't a level layer. Its own record lists doubts.", "r²SCAN+rVV10": 0.43, "PBEsol": 0.39, "rev-vdW-DF2": 0.37}, {"member": "bare β-Mo₂N(001)", "note": "A reacted structure lies 0.5 eV lower in PBEsol. Its own record lists doubts.", "PBEsol": 0.1, "r²SCAN+rVV10": 0.26, "RPBE": -0.21}, {"member": "bare β-Si₃N₄(0001)", "note": "Its heaped form reaches 1.3 Å deeper than the flat one, into the surface or a hollow of it, and so isn't a mound on top. Its own record lists doubts.", "r²SCAN+rVV10": 0.33, "PBEsol": 0.18, "rev-vdW-DF2": 0.29}, {"member": "bare θ-TaN(0001), ending in Ta", "note": "Its own record lists doubts.", "PBEsol": 1.92, "r²SCAN+rVV10": 1.67, "RPBE": 1.67}, {"member": "graphene", "r²SCAN+rVV10": -1.43, "PBEsol": -0.85, "rev-vdW-DF2": -1.18}, {"member": "hydroxylated monoclinic HfO₂(-111), with 2.3 terminal OH and 2.3 bridging OH per nm²", "note": "Its own record lists doubts.", "r²SCAN+rVV10": 0.28, "PBEsol": -0.34, "rev-vdW-DF2": -0.07}, {"member": "monolayer 1T-HfS₂", "note": "Its flat form's atoms differ in height by 1.3 Å, so that form isn't a level layer. A reacted structure lies 0.6 eV lower in r²SCAN+rVV10. Its own record lists doubts.", "r²SCAN+rVV10": 0.4, "PBEsol": 1.73, "rev-vdW-DF2": 1.32}, {"member": "monolayer 1T-PtSe₂", "note": "Its flat form's atoms differ in height by 1.6 Å, so that form isn't a level layer. A reacted structure lies 6.1 eV lower in r²SCAN+rVV10. Its own record lists doubts.", "r²SCAN+rVV10": 0.07, "PBEsol": 0.15}, {"member": "monolayer MoSe₂", "note": "Its flat form's atoms differ in height by 1.1 Å, so that form isn't a level layer. A reacted structure lies 1.9 eV lower in r²SCAN+rVV10. Its own record lists doubts.", "r²SCAN+rVV10": -0.51, "PBEsol": -1.26, "rev-vdW-DF2": -1.06}, {"member": "monolayer MoTe₂", "note": "Its flat form's atoms differ in height by 1.6 Å, so that form isn't a level layer. Its heaped form reaches 2.0 Å deeper than the flat one, into the surface or a hollow of it, and so isn't a mound on top. A reacted structure lies 4.4 eV lower in r²SCAN+rVV10. Its own record lists doubts.", "r²SCAN+rVV10": -1.12, "PBEsol": -1.0, "rev-vdW-DF2": -1.09}, {"member": "monolayer WSe₂", "note": "A reacted structure lies 2.6 eV lower in r²SCAN+rVV10. Its own record lists doubts.", "r²SCAN+rVV10": -0.4, "PBEsol": -1.07, "rev-vdW-DF2": -0.88}, {"member": "monolayer WS₂", "note": "Its flat form's atoms differ in height by 1.3 Å, so that form isn't a level layer. Its own record lists doubts.", "r²SCAN+rVV10": -0.63, "PBEsol": -1.48, "rev-vdW-DF2": -1.11}, {"member": "monolayer h-BN", "note": "Its flat form's atoms differ in height by 1.0 Å, so that form isn't a level layer. Its own record lists doubts.", "r²SCAN+rVV10": -0.82}, {"member": "α-cristobalite SiO₂(101) with 2.4 OSiMe₃ and 2.4 OH per nm²", "note": "Its flat form's atoms differ in height by 1.1 Å, so that form isn't a level layer. A reacted structure lies 1.9 eV lower in r²SCAN+rVV10. In rev-vdW-DF2 a structure is from another search. Its own record lists doubts.", "r²SCAN+rVV10": -1.44, "PBEsol": -1.27, "rev-vdW-DF2": -1.17}, {"member": "α-cristobalite SiO₂(101) with 4.9 Cl per nm²", "note": "A reacted structure lies 4.5 eV lower in r²SCAN+rVV10. Its own record lists doubts.", "r²SCAN+rVV10": -0.85}, {"member": "α-cristobalite SiO₂(101) with 4.9 F per nm²", "note": "Its flat form's atoms differ in height by 1.0 Å, so that form isn't a level layer. Its own record lists doubts.", "r²SCAN+rVV10": -1.38}, {"member": "α-cristobalite SiO₂(101) with 4.9 single silanols per nm²", "note": "Its flat form's atoms differ in height by 1.0 Å, so that form isn't a level layer. Its own record lists doubts.", "r²SCAN+rVV10": -0.75, "rev-vdW-DF2": -0.99}, {"member": "β-Si₃N₄(10-10) with 4.5 NH₂ and 4.5 NH per nm²", "note": "Its flat form's atoms differ in height by 1.0 Å, so that form isn't a level layer. Its heaped form reaches 0.9 Å deeper than the flat one, into the surface or a hollow of it, and so isn't a mound on top. Its own record lists doubts.", "r²SCAN+rVV10": -1.29, "PBEsol": -1.4, "rev-vdW-DF2": -1.12}, {"member": "θ-TaN(0001), with a full layer of NH in the places of the next N", "note": "A reacted structure lies 1.7 eV lower in PBEsol. Its own record lists doubts.", "PBEsol": -0.73, "r²SCAN+rVV10": -1.05}], "agreement": {"margin": 0.05, "RPBE against r²SCAN+rVV10": {"on_each_member's_sign": {"agree": 24, "disagree": 5, "too_close_to_tell": 1}, "on_each_pair's_order": {"agree": 375, "disagree": 30, "too_close_to_tell": 30}, "mean_difference": -0.207, "mean_absolute_difference_as_percent_of_the_mean_size": 39.8, "mean_absolute_difference_in_changes_between_members_as_percent_of_their_mean_size": 37.7}, "PBEsol against r²SCAN+rVV10": {"on_each_member's_sign": {"agree": 25, "disagree": 2, "too_close_to_tell": 3}, "on_each_pair's_order": {"agree": 371, "disagree": 41, "too_close_to_tell": 23}, "mean_difference": -0.086, "mean_absolute_difference_as_percent_of_the_mean_size": 55.9, "mean_absolute_difference_in_changes_between_members_as_percent_of_their_mean_size": 57.5}, "rev-vdW-DF2 against r²SCAN+rVV10": {"on_each_member's_sign": {"agree": 16, "disagree": 1, "too_close_to_tell": 3}, "on_each_pair's_order": {"agree": 168, "disagree": 8, "too_close_to_tell": 14}, "mean_difference": -0.116, "mean_absolute_difference_as_percent_of_the_mean_size": 59.9, "mean_absolute_difference_in_changes_between_members_as_percent_of_their_mean_size": 59.5}}}, {"quantity": "binding per atom, against lone adatoms, in eV", "methods_and_checks": ["Slab DFT in our DFT code, on the lowest flat and heaped clusters that a search with learned potentials and DFT found. Each semilocal method relaxed those, and any hybrid's or VASP's values are single points. A positive binding is a gain. One that breaks or much stretches a bond of the slab counts as reacted, and is used only where no other was found, or where most clusters react. A cluster is heaped if an atom sits on top of others, or stands over 1.2 Å above one and clearly further from the slab, so an upright one counts. Any other is called flat, and can be tilted, puckered or even three-dimensional. Either may be a saddle. This method missed our own marks against measurements. In r²SCAN+rVV10, dimers' binding on metals had a median error of 47% (0.09 eV; always guessing the measured median gives 34%), too strong in 6 of 14, with the right sign in 10 of 11 changes over 0.1 eV. Lone atoms' binding, nearly all on metals, had a median error of 26% (0.53 eV; always guessing the measured median gives 15%), too strong in 21 of 26, with the right sign in 48 of 62 changes over 0.1 eV. Whether the flat cluster of six is the lower gave the observed wetting in 50 of 59 pairs, and wrongly said 'wets' in 9 and 'does not wet' in 0, while guessing that metals alone are wetted gets 50. No nitride, silica or passivated face was among these. The search can miss a form's lowest cluster, and the slab, its mesh or a sheet's cell can be too small. A search of twice the effort from another seed, on 25 random pairs whose surface mostly stays intact, ended over 0.1 eV lower for 8 of 129 structures and as much higher for 1 (by at most 1.2 eV, or 11% of that one's binding against free atoms). It found 6 forms that the first hadn't, and missed 3. With a denser mesh (and a metal one layer thicker) or a wider sheet, the binding per atom of 12 clusters of four against free atoms moved by at most 0.09 eV (2%). Heaped less flat moved by at most 0.11 eV (10% of its mean size), but for one case whose new search missed the lowest heap, by 2.0 eV."], "members": [{"member": "Ag(111)", "r²SCAN+rVV10": 0.69, "RPBE": 0.97}, {"member": "Al(111)", "note": "A reacted structure lies 1.7 eV lower in r²SCAN+rVV10. Its own record lists doubts.", "r²SCAN+rVV10": 0.73, "RPBE": 0.5}, {"member": "Co(0001)", "RPBE": 0.37, "r²SCAN+rVV10": 0.31}, {"member": "Cu(100)", "r²SCAN+rVV10": 0.46, "RPBE": 0.73}, {"member": "Cu(111)", "r²SCAN+rVV10": 0.55, "RPBE": 0.74}, {"member": "Ir(111)", "r²SCAN+rVV10": 0.32, "RPBE": 0.38}, {"member": "Mo(110)", "r²SCAN+rVV10": 0.3, "RPBE": 0.14}, {"member": "Pt(111)", "note": "Its own record lists doubts.", "r²SCAN+rVV10": 0.25, "RPBE": 0.33}, {"member": "Rh(111)", "note": "Its own record lists doubts.", "PBEsol": 0.62, "r²SCAN+rVV10": 0.47, "RPBE": 0.52}, {"member": "Ru(0001)", "note": "Its own record lists doubts.", "r²SCAN+rVV10": 0.39, "RPBE": 0.33}, {"member": "Ru(0001), with a quarter layer of O in hcp hollows (2×2)", "note": "A reacted structure lies 1.1 eV lower in r²SCAN+rVV10. Its own record lists doubts.", "r²SCAN+rVV10": 0.57, "RPBE": 0.64}, {"member": "Si(111), with one CH₃ on each top Si atom", "note": "Its flat form's atoms differ in height by 1.9 Å, so that form isn't a level layer. Its heaped form reaches 0.8 Å deeper than the flat one, into the surface or a hollow of it, and so isn't a mound on top. The cluster that the energies use lies wholly beneath the slab's top layer, so they say nothing of how the metal binds to this surface or wets it. A cluster on top may be only metastable, and bindings can't be compared between metals here. Its own record lists doubts.", "r²SCAN+rVV10": 0.66, "PBEsol": 0.82, "rev-vdW-DF2": 0.86}, {"member": "Ta(110)", "r²SCAN+rVV10": 0.06, "RPBE": -0.04}, {"member": "Ti(0001)", "note": "Its own record lists doubts.", "PBEsol": 0.06, "r²SCAN+rVV10": 0.32, "RPBE": 0.08}, {"member": "TiN(111), with a full layer of F in the places of the next N", "note": "A reacted structure lies 2.1 eV lower in r²SCAN+rVV10. Its own record lists doubts.", "r²SCAN+rVV10": 1.33, "RPBE": 1.36}, {"member": "TiN(111), with a full layer of NH in the places of the next N", "note": "Its flat form's atoms differ in height by 0.9 Å, so that form isn't a level layer. A reacted structure lies 1.4 eV lower in r²SCAN+rVV10. Its own record lists doubts.", "r²SCAN+rVV10": 0.0, "RPBE": 0.19}, {"member": "TiN(111), with a full layer of O in the places of the next N", "note": "Its own record lists doubts.", "r²SCAN+rVV10": 0.19, "RPBE": 0.43}, {"member": "TiN(111), with a full layer of O in the places of the next N, and H on one O in three", "note": "Its flat form's atoms differ in height by 1.1 Å, so that form isn't a level layer. A reacted structure lies 1.5 eV lower in r²SCAN+rVV10. Its own record lists doubts.", "r²SCAN+rVV10": 0.99, "RPBE": 1.31}, {"member": "bare AlN(10-10)", "note": "In PBEsol and rev-vdW-DF2 its lone adatom is another, from a wider search. Its own record lists doubts.", "r²SCAN+rVV10": 0.83, "PBEsol": 0.96, "rev-vdW-DF2": 0.99}, {"member": "bare CoSi₂(111), ending in a Si–Co–Si trilayer", "note": "Its flat form's atoms differ in height by 1.0 Å, so that form isn't a level layer.", "r²SCAN+rVV10": -0.76, "RPBE": -0.64}, {"member": "bare GaN(10-10)", "note": "In PBEsol and rev-vdW-DF2 its lone adatom is another, from a wider search. Its own record lists doubts.", "r²SCAN+rVV10": 0.74, "PBEsol": 1.04, "rev-vdW-DF2": 0.99}, {"member": "bare IrO₂(110)", "note": "Its own record lists doubts.", "r²SCAN+rVV10": 0.44, "RPBE": 0.54}, {"member": "bare MgO(100)", "note": "Its flat form's atoms differ in height by 1.0 Å, so that form isn't a level layer. Its own record lists doubts.", "r²SCAN+rVV10": 1.23, "PBEsol": 1.9, "rev-vdW-DF2": 1.64}, {"member": "bare NiAl(110)", "r²SCAN+rVV10": 0.25, "RPBE": 0.43}, {"member": "bare RuAl(110)", "note": "Its own record lists doubts.", "PBEsol": 0.32, "r²SCAN+rVV10": 0.32, "RPBE": 0.31}, {"member": "bare RuO₂(110)", "note": "In r²SCAN+rVV10 its lone adatom is another, from a wider search. Its own record lists doubts.", "PBEsol": 0.73, "r²SCAN+rVV10": 0.44, "RPBE": 0.45}, {"member": "bare Si(100), with buckled dimers (p(2×2))", "note": "Its flat form's atoms differ in height by 1.9 Å, so that form isn't a level layer. Its heaped form reaches 1.1 Å deeper than the flat one, into the surface or a hollow of it, and so isn't a mound on top. The cluster that the energies use lies wholly beneath the slab's top layer, so they say nothing of how the metal binds to this surface or wets it. A reacted structure lies 0.3 eV lower in r²SCAN+rVV10. Its own record lists doubts.", "r²SCAN+rVV10": -0.63, "PBEsol": -0.48, "rev-vdW-DF2": -0.43}, {"member": "bare TaC(100)", "note": "Its own record lists doubts.", "r²SCAN+rVV10": 0.99, "RPBE": 0.9}, {"member": "bare TiC(100)", "note": "Its own record lists doubts.", "r²SCAN+rVV10": 0.9, "RPBE": 0.88}, {"member": "bare TiN(100)", "note": "Its own record lists doubts.", "r²SCAN+rVV10": 1.18, "RPBE": 1.2}, {"member": "bare TiN(111), ending in Ti", "note": "Its own record lists doubts.", "PBEsol": 0.26, "r²SCAN+rVV10": 0.37, "RPBE": 0.21}, {"member": "bare WC(0001), ending in W", "r²SCAN+rVV10": 0.16, "RPBE": 0.15}, {"member": "bare ZrN(100)", "note": "Its flat form's atoms differ in height by 1.1 Å, so that form isn't a level layer.", "r²SCAN+rVV10": 0.84, "RPBE": 0.83}, {"member": "bare cubic TaN(100), distorted", "note": "Its flat form's atoms differ in height by 1.1 Å, so that form isn't a level layer. Its own record lists doubts.", "PBEsol": 0.74, "r²SCAN+rVV10": 0.8, "RPBE": 0.72}, {"member": "bare hexagonal La₂O₃(0001)", "note": "Its own record lists doubts.", "r²SCAN+rVV10": 1.32, "PBEsol": 2.18, "rev-vdW-DF2": 1.86}, {"member": "bare monoclinic HfO₂(-111)", "note": "Its flat form's atoms differ in height by 1.1 Å, so that form isn't a level layer. Its own record lists doubts.", "r²SCAN+rVV10": 1.1, "PBEsol": 1.75, "rev-vdW-DF2": 1.54}, {"member": "bare monoclinic WO₃(001)", "note": "In r²SCAN+rVV10 the lone adatom has sunk into the surface, while 2 of the 5 atoms of the cluster that the energies use lie over 1.5 Å higher. So its bindings against lone adatoms include the cost of bringing those up, and don't say how atoms bind when they meet on top of the surface. Its flat form's atoms differ in height by 1.4 Å, so that form isn't a level layer. Its own record lists doubts.", "r²SCAN+rVV10": -0.61, "PBEsol": -0.04, "rev-vdW-DF2": 0.12}, {"member": "bare monoclinic ZrO₂(-111)", "note": "Its flat form's atoms differ in height by 1.2 Å, so that form isn't a level layer. Its own record lists doubts.", "r²SCAN+rVV10": 1.12, "PBEsol": 1.8, "rev-vdW-DF2": 1.62}, {"member": "bare rutile TiO₂(110)", "note": "In r²SCAN+rVV10 the lone adatom has sunk into the surface, while 5 of the 5 atoms of the cluster that the energies use lie over 1.5 Å higher. So its bindings against lone adatoms include the cost of bringing those up, and don't say how atoms bind when they meet on top of the surface. Its own record lists doubts.", "r²SCAN+rVV10": -0.03, "PBEsol": 0.01, "rev-vdW-DF2": 0.24}, {"member": "bare wurtzite ZnO(10-10)", "note": "A reacted structure lies 0.5 eV lower in r²SCAN+rVV10. In PBEsol and rev-vdW-DF2 its lone adatom is another, from a wider search. Its own record lists doubts.", "r²SCAN+rVV10": 0.79, "PBEsol": 0.95, "rev-vdW-DF2": 0.92}, {"member": "bare α-MoO₃(010)", "note": "In r²SCAN+rVV10 the lone adatom has sunk into the surface, while 4 of the 5 atoms of the cluster that the energies use lie over 1.5 Å higher. So its bindings against lone adatoms include the cost of bringing those up, and don't say how atoms bind when they meet on top of the surface. Its flat form's atoms differ in height by 2.2 Å, so that form isn't a level layer. Its own record lists doubts.", "r²SCAN+rVV10": -0.6, "PBEsol": -0.44, "rev-vdW-DF2": -0.44}, {"member": "bare β-Mo₂N(001)", "note": "A reacted structure lies 0.5 eV lower in PBEsol. Its own record lists doubts.", "PBEsol": 0.2, "r²SCAN+rVV10": 0.28, "RPBE": 0.3}, {"member": "bare β-Si₃N₄(0001)", "note": "Its heaped form reaches 1.3 Å deeper than the flat one, into the surface or a hollow of it, and so isn't a mound on top. Its own record lists doubts.", "r²SCAN+rVV10": -0.14, "PBEsol": -0.08, "rev-vdW-DF2": -0.03}, {"member": "bare θ-TaN(0001), ending in Ta", "note": "Its own record lists doubts.", "PBEsol": 0.03, "r²SCAN+rVV10": 0.07, "RPBE": -0.04}, {"member": "graphene", "r²SCAN+rVV10": 1.61, "PBEsol": 1.41, "rev-vdW-DF2": 1.55}, {"member": "hydroxylated monoclinic HfO₂(-111), with 2.3 terminal OH and 2.3 bridging OH per nm²", "note": "Its own record lists doubts.", "r²SCAN+rVV10": 0.97, "PBEsol": 0.91, "rev-vdW-DF2": 0.84}, {"member": "monolayer 1T-HfS₂", "note": "Its flat form's atoms differ in height by 1.3 Å, so that form isn't a level layer. A reacted structure lies 0.6 eV lower in r²SCAN+rVV10. Its own record lists doubts.", "r²SCAN+rVV10": -0.18, "PBEsol": -0.09, "rev-vdW-DF2": -0.06}, {"member": "monolayer 1T-PtSe₂", "note": "Its flat form's atoms differ in height by 1.6 Å, so that form isn't a level layer. A reacted structure lies 6.1 eV lower in r²SCAN+rVV10. Its own record lists doubts.", "r²SCAN+rVV10": 0.37}, {"member": "monolayer MoSe₂", "note": "Its flat form's atoms differ in height by 1.1 Å, so that form isn't a level layer. A reacted structure lies 1.9 eV lower in r²SCAN+rVV10. Its own record lists doubts.", "r²SCAN+rVV10": 0.72, "PBEsol": 0.69, "rev-vdW-DF2": 0.74}, {"member": "monolayer MoTe₂", "note": "In r²SCAN+rVV10 the lone adatom has sunk into the surface, while 4 of the 5 atoms of the cluster that the energies use lie over 1.5 Å higher. So its bindings against lone adatoms include the cost of bringing those up, and don't say how atoms bind when they meet on top of the surface. Its flat form's atoms differ in height by 1.6 Å, so that form isn't a level layer. Its heaped form reaches 2.0 Å deeper than the flat one, into the surface or a hollow of it, and so isn't a mound on top. A reacted structure lies 4.4 eV lower in r²SCAN+rVV10. Its own record lists doubts.", "r²SCAN+rVV10": -0.54, "PBEsol": -0.66, "rev-vdW-DF2": -0.61}, {"member": "monolayer WSe₂", "note": "A reacted structure lies 2.6 eV lower in r²SCAN+rVV10. Its own record lists doubts.", "r²SCAN+rVV10": 0.89, "PBEsol": 0.73, "rev-vdW-DF2": 0.84}, {"member": "monolayer WS₂", "note": "Its flat form's atoms differ in height by 1.3 Å, so that form isn't a level layer. Its own record lists doubts.", "r²SCAN+rVV10": 0.64, "PBEsol": 0.59, "rev-vdW-DF2": 0.64}, {"member": "monolayer h-BN", "note": "Its flat form's atoms differ in height by 1.0 Å, so that form isn't a level layer. Its own record lists doubts.", "r²SCAN+rVV10": 1.61}, {"member": "α-cristobalite SiO₂(101) with 2.4 OSiMe₃ and 2.4 OH per nm²", "note": "Its flat form's atoms differ in height by 1.1 Å, so that form isn't a level layer. A reacted structure lies 1.9 eV lower in r²SCAN+rVV10. In rev-vdW-DF2 a structure is from another search. Its own record lists doubts.", "r²SCAN+rVV10": 1.67, "PBEsol": 2.51}, {"member": "α-cristobalite SiO₂(101) with 4.9 Cl per nm²", "note": "In r²SCAN+rVV10 the lone adatom has sunk into the surface, while 5 of the 5 atoms of the cluster that the energies use lie over 1.5 Å higher. So its bindings against lone adatoms include the cost of bringing those up, and don't say how atoms bind when they meet on top of the surface. A reacted structure lies 4.5 eV lower in r²SCAN+rVV10. Its own record lists doubts.", "r²SCAN+rVV10": 1.54, "rev-vdW-DF2": 1.56}, {"member": "α-cristobalite SiO₂(101) with 4.9 F per nm²", "note": "Its flat form's atoms differ in height by 1.0 Å, so that form isn't a level layer. Its own record lists doubts.", "r²SCAN+rVV10": 2.1, "PBEsol": 2.91, "rev-vdW-DF2": 2.45}, {"member": "α-cristobalite SiO₂(101) with 4.9 NH₂ per nm²", "note": "Its own record lists doubts.", "r²SCAN+rVV10": 1.04, "PBEsol": 0.98, "rev-vdW-DF2": 0.99}, {"member": "α-cristobalite SiO₂(101) with 4.9 Si–CH₃ per nm²", "note": "Its flat form's atoms differ in height by 1.0 Å, so that form isn't a level layer. A reacted structure lies 0.9 eV lower in r²SCAN+rVV10. Its own record lists doubts.", "r²SCAN+rVV10": 1.77, "PBEsol": 2.6, "rev-vdW-DF2": 2.25}, {"member": "α-cristobalite SiO₂(101) with 4.9 Si–H per nm²", "note": "A reacted structure lies 2.5 eV lower in r²SCAN+rVV10. Its own record lists doubts.", "r²SCAN+rVV10": 1.87, "PBEsol": 2.85, "rev-vdW-DF2": 2.46}, {"member": "α-cristobalite SiO₂(101) with 4.9 single silanols per nm²", "note": "Its flat form's atoms differ in height by 1.0 Å, so that form isn't a level layer. Its own record lists doubts.", "r²SCAN+rVV10": 1.59, "PBEsol": 2.34, "rev-vdW-DF2": 2.04}, {"member": "β-Si₃N₄(10-10) with 4.5 NH₂ and 4.5 NH per nm²", "note": "Its flat form's atoms differ in height by 1.0 Å, so that form isn't a level layer. Its heaped form reaches 0.9 Å deeper than the flat one, into the surface or a hollow of it, and so isn't a mound on top. Its own record lists doubts.", "r²SCAN+rVV10": 1.44, "PBEsol": 2.29, "rev-vdW-DF2": 1.92}, {"member": "θ-TaN(0001), with a full layer of NH in the places of the next N", "note": "A reacted structure lies 1.7 eV lower in PBEsol. Its own record lists doubts.", "PBEsol": 0.2, "r²SCAN+rVV10": -0.09, "RPBE": 0.42}]}, {"quantity": "energy per atom over the bulk metal, in eV", "methods_and_checks": ["Slab DFT in our DFT code, on the lowest flat and heaped clusters that a search with learned potentials and DFT found. Each semilocal method relaxed those, and any hybrid's or VASP's values are single points. A positive binding is a gain. One that breaks or much stretches a bond of the slab counts as reacted, and is used only where no other was found, or where most clusters react. A cluster is heaped if an atom sits on top of others, or stands over 1.2 Å above one and clearly further from the slab, so an upright one counts. Any other is called flat, and can be tilted, puckered or even three-dimensional. Either may be a saddle. This method missed our own marks against measurements. In r²SCAN+rVV10, dimers' binding on metals had a median error of 47% (0.09 eV; always guessing the measured median gives 34%), too strong in 6 of 14, with the right sign in 10 of 11 changes over 0.1 eV. Lone atoms' binding, nearly all on metals, had a median error of 26% (0.53 eV; always guessing the measured median gives 15%), too strong in 21 of 26, with the right sign in 48 of 62 changes over 0.1 eV. Whether the flat cluster of six is the lower gave the observed wetting in 50 of 59 pairs, and wrongly said 'wets' in 9 and 'does not wet' in 0, while guessing that metals alone are wetted gets 50. No nitride, silica or passivated face was among these. The search can miss a form's lowest cluster, and the slab, its mesh or a sheet's cell can be too small. A search of twice the effort from another seed, on 25 random pairs whose surface mostly stays intact, ended over 0.1 eV lower for 8 of 129 structures and as much higher for 1 (by at most 1.2 eV, or 11% of that one's binding against free atoms). It found 6 forms that the first hadn't, and missed 3. With a denser mesh (and a metal one layer thicker) or a wider sheet, the binding per atom of 12 clusters of four against free atoms moved by at most 0.09 eV (2%). Heaped less flat moved by at most 0.11 eV (10% of its mean size), but for one case whose new search missed the lowest heap, by 2.0 eV."], "members": [{"member": "Ag(111)", "r²SCAN+rVV10": 1.6, "RPBE": 1.51}, {"member": "Al(111)", "note": "A reacted structure lies 1.7 eV lower in r²SCAN+rVV10. Its own record lists doubts.", "r²SCAN+rVV10": 1.0, "RPBE": 0.73}, {"member": "Co(0001)", "RPBE": 0.62, "r²SCAN+rVV10": 0.62}, {"member": "Cu(100)", "r²SCAN+rVV10": 1.02, "RPBE": 1.01}, {"member": "Cu(111)", "r²SCAN+rVV10": 1.2, "RPBE": 1.21}, {"member": "Ir(111)", "r²SCAN+rVV10": 0.49, "RPBE": 0.54}, {"member": "Mo(110)", "r²SCAN+rVV10": 0.36, "RPBE": 0.26}, {"member": "Pt(111)", "note": "Its own record lists doubts.", "r²SCAN+rVV10": 0.49, "RPBE": 0.6}, {"member": "Rh(111)", "note": "Its own record lists doubts.", "PBEsol": 0.8, "r²SCAN+rVV10": 0.61, "RPBE": 0.64}, {"member": "Ru(0001)", "note": "Its own record lists doubts.", "r²SCAN+rVV10": 0.48, "RPBE": 0.48}, {"member": "Ru(0001), with a quarter layer of O in hcp hollows (2×2)", "note": "A reacted structure lies 1.1 eV lower in r²SCAN+rVV10. Its own record lists doubts.", "r²SCAN+rVV10": 0.9, "RPBE": 0.92}, {"member": "Si(111), with one CH₃ on each top Si atom", "note": "Its flat form's atoms differ in height by 1.9 Å, so that form isn't a level layer. Its heaped form reaches 0.8 Å deeper than the flat one, into the surface or a hollow of it, and so isn't a mound on top. The cluster that the energies use lies wholly beneath the slab's top layer, so they say nothing of how the metal binds to this surface or wets it. A cluster on top may be only metastable, and bindings can't be compared between metals here. Its own record lists doubts.", "r²SCAN+rVV10": 0.96, "PBEsol": 0.36, "rev-vdW-DF2": 0.7}, {"member": "Ta(110)", "r²SCAN+rVV10": 0.18, "RPBE": 0.02}, {"member": "Ti(0001)", "note": "Its own record lists doubts.", "PBEsol": -0.01, "r²SCAN+rVV10": 0.42, "RPBE": -0.05}, {"member": "TiN(111), with a full layer of F in the places of the next N", "note": "A reacted structure lies 2.1 eV lower in r²SCAN+rVV10. Its own record lists doubts.", "r²SCAN+rVV10": 2.62, "RPBE": 2.23}, {"member": "TiN(111), with a full layer of NH in the places of the next N", "note": "Its flat form's atoms differ in height by 0.9 Å, so that form isn't a level layer. A reacted structure lies 1.4 eV lower in r²SCAN+rVV10. Its own record lists doubts.", "r²SCAN+rVV10": 1.87, "RPBE": 1.77}, {"member": "TiN(111), with a full layer of O in the places of the next N", "note": "Its own record lists doubts.", "r²SCAN+rVV10": 1.84, "RPBE": 1.85}, {"member": "TiN(111), with a full layer of O in the places of the next N, and H on one O in three", "note": "Its flat form's atoms differ in height by 1.1 Å, so that form isn't a level layer. A reacted structure lies 1.5 eV lower in r²SCAN+rVV10. Its own record lists doubts.", "RPBE": 1.98}, {"member": "bare AlN(10-10)", "note": "In PBEsol and rev-vdW-DF2 its lone adatom is another, from a wider search. Its own record lists doubts.", "r²SCAN+rVV10": 1.35, "PBEsol": 1.54, "rev-vdW-DF2": 1.37}, {"member": "bare CoSi₂(111), ending in a Si–Co–Si trilayer", "note": "Its flat form's atoms differ in height by 1.0 Å, so that form isn't a level layer.", "r²SCAN+rVV10": 0.13, "RPBE": 0.12}, {"member": "bare GaN(10-10)", "note": "In PBEsol and rev-vdW-DF2 its lone adatom is another, from a wider search. Its own record lists doubts.", "r²SCAN+rVV10": 1.36, "PBEsol": 1.61, "rev-vdW-DF2": 1.42}, {"member": "bare IrO₂(110)", "note": "Its own record lists doubts.", "r²SCAN+rVV10": 0.42, "RPBE": 0.7}, {"member": "bare MgO(100)", "note": "Its flat form's atoms differ in height by 1.0 Å, so that form isn't a level layer. Its own record lists doubts.", "r²SCAN+rVV10": 2.06, "PBEsol": 2.36, "rev-vdW-DF2": 2.22}, {"member": "bare NiAl(110)", "r²SCAN+rVV10": 1.0, "RPBE": 0.98}, {"member": "bare RuAl(110)", "note": "Its own record lists doubts.", "PBEsol": 0.78, "r²SCAN+rVV10": 0.57, "RPBE": 0.6}, {"member": "bare RuO₂(110)", "note": "In r²SCAN+rVV10 its lone adatom is another, from a wider search. Its own record lists doubts.", "PBEsol": 1.06, "r²SCAN+rVV10": 0.74, "RPBE": 0.94}, {"member": "bare Si(100), with buckled dimers (p(2×2))", "note": "Its flat form's atoms differ in height by 1.9 Å, so that form isn't a level layer. Its heaped form reaches 1.1 Å deeper than the flat one, into the surface or a hollow of it, and so isn't a mound on top. The cluster that the energies use lies wholly beneath the slab's top layer, so they say nothing of how the metal binds to this surface or wets it. A reacted structure lies 0.3 eV lower in r²SCAN+rVV10. Its own record lists doubts.", "r²SCAN+rVV10": 0.23, "PBEsol": -0.28, "rev-vdW-DF2": 0.07}, {"member": "bare TaC(100)", "note": "Its own record lists doubts.", "r²SCAN+rVV10": 0.92, "RPBE": 0.79}, {"member": "bare TiC(100)", "note": "Its own record lists doubts.", "r²SCAN+rVV10": 1.03, "RPBE": 0.9}, {"member": "bare TiN(100)", "note": "Its own record lists doubts.", "r²SCAN+rVV10": 1.39, "RPBE": 1.29}, {"member": "bare TiN(111), ending in Ti", "note": "Its own record lists doubts.", "PBEsol": 0.38, "r²SCAN+rVV10": 0.35, "RPBE": 0.19}, {"member": "bare WC(0001), ending in W", "r²SCAN+rVV10": 0.29, "RPBE": 0.23}, {"member": "bare ZrN(100)", "note": "Its flat form's atoms differ in height by 1.1 Å, so that form isn't a level layer.", "r²SCAN+rVV10": 1.11, "RPBE": 1.05}, {"member": "bare cubic TaN(100), distorted", "note": "Its flat form's atoms differ in height by 1.1 Å, so that form isn't a level layer. Its own record lists doubts.", "PBEsol": 1.18, "r²SCAN+rVV10": 1.22, "RPBE": 1.12}, {"member": "bare hexagonal La₂O₃(0001)", "note": "Its own record lists doubts.", "r²SCAN+rVV10": 1.81, "PBEsol": 1.92, "rev-vdW-DF2": 1.82}, {"member": "bare monoclinic HfO₂(-111)", "note": "Its flat form's atoms differ in height by 1.1 Å, so that form isn't a level layer. Its own record lists doubts.", "r²SCAN+rVV10": 1.71, "PBEsol": 1.96, "rev-vdW-DF2": 1.85}, {"member": "bare monoclinic WO₃(001)", "note": "Its flat form's atoms differ in height by 1.4 Å, so that form isn't a level layer. Its own record lists doubts.", "r²SCAN+rVV10": 1.27, "PBEsol": 1.42, "rev-vdW-DF2": 1.34}, {"member": "bare monoclinic ZrO₂(-111)", "note": "Its flat form's atoms differ in height by 1.2 Å, so that form isn't a level layer. Its own record lists doubts.", "r²SCAN+rVV10": 1.71, "PBEsol": 1.89, "rev-vdW-DF2": 1.77}, {"member": "bare rutile TiO₂(110)", "note": "Its own record lists doubts.", "r²SCAN+rVV10": 1.55, "PBEsol": 1.73, "rev-vdW-DF2": 1.63}, {"member": "bare wurtzite ZnO(10-10)", "note": "A reacted structure lies 0.5 eV lower in r²SCAN+rVV10. In PBEsol and rev-vdW-DF2 its lone adatom is another, from a wider search. Its own record lists doubts.", "r²SCAN+rVV10": 1.63, "PBEsol": 1.84, "rev-vdW-DF2": 1.67}, {"member": "bare α-MoO₃(010)", "note": "Its flat form's atoms differ in height by 2.2 Å, so that form isn't a level layer. Its own record lists doubts.", "r²SCAN+rVV10": 1.0, "PBEsol": 1.12, "rev-vdW-DF2": 1.12}, {"member": "bare β-Mo₂N(001)", "note": "A reacted structure lies 0.5 eV lower in PBEsol. Its own record lists doubts.", "PBEsol": 0.91, "r²SCAN+rVV10": 0.85, "RPBE": 0.87}, {"member": "bare β-Si₃N₄(0001)", "note": "Its heaped form reaches 1.3 Å deeper than the flat one, into the surface or a hollow of it, and so isn't a mound on top. Its own record lists doubts.", "r²SCAN+rVV10": 0.45, "PBEsol": 0.78, "rev-vdW-DF2": 0.68}, {"member": "bare θ-TaN(0001), ending in Ta", "note": "Its own record lists doubts.", "PBEsol": 0.12, "r²SCAN+rVV10": 0.03, "RPBE": -0.04}, {"member": "graphene", "r²SCAN+rVV10": 2.47, "PBEsol": 2.64, "rev-vdW-DF2": 2.46}, {"member": "hydroxylated monoclinic HfO₂(-111), with 2.3 terminal OH and 2.3 bridging OH per nm²", "note": "Its own record lists doubts.", "r²SCAN+rVV10": 1.82, "PBEsol": 2.04, "rev-vdW-DF2": 1.92}, {"member": "monolayer 1T-HfS₂", "note": "Its flat form's atoms differ in height by 1.3 Å, so that form isn't a level layer. A reacted structure lies 0.6 eV lower in r²SCAN+rVV10. Its own record lists doubts.", "r²SCAN+rVV10": 1.53, "PBEsol": 1.06, "rev-vdW-DF2": 1.24}, {"member": "monolayer 1T-PtSe₂", "note": "Its flat form's atoms differ in height by 1.6 Å, so that form isn't a level layer. A reacted structure lies 6.1 eV lower in r²SCAN+rVV10. Its own record lists doubts.", "r²SCAN+rVV10": 1.99, "PBEsol": 2.03}, {"member": "monolayer MoSe₂", "note": "Its flat form's atoms differ in height by 1.1 Å, so that form isn't a level layer. A reacted structure lies 1.9 eV lower in r²SCAN+rVV10. Its own record lists doubts.", "r²SCAN+rVV10": 2.18, "PBEsol": 2.19, "rev-vdW-DF2": 2.11}, {"member": "monolayer MoTe₂", "note": "Its flat form's atoms differ in height by 1.6 Å, so that form isn't a level layer. Its heaped form reaches 2.0 Å deeper than the flat one, into the surface or a hollow of it, and so isn't a mound on top. A reacted structure lies 4.4 eV lower in r²SCAN+rVV10. Its own record lists doubts.", "r²SCAN+rVV10": 2.0, "PBEsol": 1.95, "rev-vdW-DF2": 1.9}, {"member": "monolayer WSe₂", "note": "A reacted structure lies 2.6 eV lower in r²SCAN+rVV10. Its own record lists doubts.", "r²SCAN+rVV10": 2.3, "PBEsol": 2.39, "rev-vdW-DF2": 2.25}, {"member": "monolayer WS₂", "note": "Its flat form's atoms differ in height by 1.3 Å, so that form isn't a level layer. Its own record lists doubts.", "r²SCAN+rVV10": 2.11, "PBEsol": 2.06, "rev-vdW-DF2": 2.02}, {"member": "monolayer h-BN", "note": "Its flat form's atoms differ in height by 1.0 Å, so that form isn't a level layer. Its own record lists doubts.", "r²SCAN+rVV10": 2.53, "PBEsol": 2.64, "rev-vdW-DF2": 2.48}, {"member": "α-cristobalite SiO₂(101) with 2.4 OSiMe₃ and 2.4 OH per nm²", "note": "Its flat form's atoms differ in height by 1.1 Å, so that form isn't a level layer. A reacted structure lies 1.9 eV lower in r²SCAN+rVV10. In rev-vdW-DF2 a structure is from another search. Its own record lists doubts.", "r²SCAN+rVV10": 2.42, "PBEsol": 2.62, "rev-vdW-DF2": 2.47}, {"member": "α-cristobalite SiO₂(101) with 4.9 Cl per nm²", "note": "A reacted structure lies 4.5 eV lower in r²SCAN+rVV10. Its own record lists doubts.", "r²SCAN+rVV10": 2.59, "rev-vdW-DF2": 2.58}, {"member": "α-cristobalite SiO₂(101) with 4.9 F per nm²", "note": "Its flat form's atoms differ in height by 1.0 Å, so that form isn't a level layer. Its own record lists doubts.", "r²SCAN+rVV10": 2.51, "PBEsol": 2.75, "rev-vdW-DF2": 2.58}, {"member": "α-cristobalite SiO₂(101) with 4.9 NH₂ per nm²", "note": "Its own record lists doubts.", "r²SCAN+rVV10": 2.33, "PBEsol": 2.53, "rev-vdW-DF2": 2.34}, {"member": "α-cristobalite SiO₂(101) with 4.9 Si–CH₃ per nm²", "note": "Its flat form's atoms differ in height by 1.0 Å, so that form isn't a level layer. A reacted structure lies 0.9 eV lower in r²SCAN+rVV10. Its own record lists doubts.", "r²SCAN+rVV10": 2.58, "PBEsol": 2.76, "rev-vdW-DF2": 2.58}, {"member": "α-cristobalite SiO₂(101) with 4.9 Si–H per nm²", "note": "A reacted structure lies 2.5 eV lower in r²SCAN+rVV10. Its own record lists doubts.", "r²SCAN+rVV10": 2.58, "PBEsol": 2.56, "rev-vdW-DF2": 2.51}, {"member": "α-cristobalite SiO₂(101) with 4.9 single silanols per nm²", "note": "Its flat form's atoms differ in height by 1.0 Å, so that form isn't a level layer. Its own record lists doubts.", "r²SCAN+rVV10": 2.47, "PBEsol": 2.68, "rev-vdW-DF2": 2.48}, {"member": "β-Si₃N₄(10-10) with 4.5 NH₂ and 4.5 NH per nm²", "note": "Its flat form's atoms differ in height by 1.0 Å, so that form isn't a level layer. Its heaped form reaches 0.9 Å deeper than the flat one, into the surface or a hollow of it, and so isn't a mound on top. Its own record lists doubts.", "r²SCAN+rVV10": 2.08, "PBEsol": 2.25, "rev-vdW-DF2": 2.08}, {"member": "θ-TaN(0001), with a full layer of NH in the places of the next N", "note": "A reacted structure lies 1.7 eV lower in PBEsol. Its own record lists doubts.", "PBEsol": 2.01, "r²SCAN+rVV10": 2.03, "RPBE": 1.94}]}]}